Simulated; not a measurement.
{"series": "Wet etching by F⁻, with 3 further water molecules: Si(OH)–SiH₃, with SiH₃ or GeH₃ on the centre", "what_changes": "the number of GeH₃ groups on the centre", "about": "These values are gathered from the members' own records, and the series may have further members that aren't given here. A pair of members is compared in the methods that have both. The methods disagree on it if two put it in opposite orders, each by more than any stated margin, and it's otherwise too close to tell if one is within that margin. Signs are counted likewise. A percentage is null where the mean size is within the margin. Agreement between methods doesn't show that they're right.", "quantities": [{"quantity": "the free-energy barrier at 25 °C, in kJ/mol, as the largest rise from the separate reactants, their complex or an intermediate", "methods_and_checks": ["Each cluster is a free molecule, whose name gives the bond that breaks after a dash, or as atoms 1 and 2 of its SMILES, and one step's rate isn't a film's etch rate. The functionals' values are def2-TZVPD single points by PySCF 2.15.1, in SMD water unless another continuum is named, on B3LYP-D4's structures, which a learned potential proposed, and with B3LYP-D4's vibrations. Any CCSD(T) is Psi4 1.11's DLPNO, with MP2's correction to the basis limit and ωB97M-V's solvation. The separate reactants are the cluster alone, and the etchant with its waters, each at 1 mol/L but for water, which is pure. Every method's barrier is along the path whose top is the lowest found by ωB97M-V, though it may start from a minimum beside that path, and every method's highest free energy is on that same path, which needn't be the lowest by the other methods. These calculations missed their check against measurements. ωB97M-V's barriers are 13 kJ/mol (17%) off on average for molecules in water, and order 49 of 53 clearly different pairs rightly, but its differences are about as far off as the measured ones are large. Against films' etch rates it's 27 kJ/mol (30%) off for Si, Ge and their compounds, and 44 (54%) too low for metals' oxides. It orders only 24 of 35 clear pairs of films rightly, and wrongly makes nitride faster than silica in dilute HF, and Ge slower than Si in H₂O₂."], "members": [{"member": "Si(SiH₃)₂(OH)–SiH₃", "note": "Associative.", "ωB97M-V": 67.9, "PBE0-D3(BJ)": 77.1, "LC-ωPBE-D3(BJ)": 92.9, "CCSD(T)": 74.4}, {"member": "Si(GeH₃)(SiH₃)(OH)–SiH₃", "note": "Associative.", "ωB97M-V": 64.5, "PBE0-D3(BJ)": 73.5, "r²SCAN-D4": 69.3, "LC-ωPBE-D3(BJ)": 89.8, "ωB97M-V in C-PCM": 58.1}, {"member": "Si(GeH₃)₂(OH)–SiH₃", "note": "Associative.", "ωB97M-V": 67.0, "PBE0-D3(BJ)": 76.7, "r²SCAN-D4": 71.8, "LC-ωPBE-D3(BJ)": 92.1, "ωB97M-V in C-PCM": 61.3}]}, {"quantity": "the path's highest free energy above the separate reactants at 25 °C, in kJ/mol", "methods_and_checks": ["Each cluster is a free molecule, whose name gives the bond that breaks after a dash, or as atoms 1 and 2 of its SMILES, and one step's rate isn't a film's etch rate. The functionals' values are def2-TZVPD single points by PySCF 2.15.1, in SMD water unless another continuum is named, on B3LYP-D4's structures, which a learned potential proposed, and with B3LYP-D4's vibrations. Any CCSD(T) is Psi4 1.11's DLPNO, with MP2's correction to the basis limit and ωB97M-V's solvation. The separate reactants are the cluster alone, and the etchant with its waters, each at 1 mol/L but for water, which is pure. Every method's barrier is along the path whose top is the lowest found by ωB97M-V, though it may start from a minimum beside that path, and every method's highest free energy is on that same path, which needn't be the lowest by the other methods. These calculations missed their check against measurements. ωB97M-V's barriers are 13 kJ/mol (17%) off on average for molecules in water, and order 49 of 53 clearly different pairs rightly, but its differences are about as far off as the measured ones are large. Against films' etch rates it's 27 kJ/mol (30%) off for Si, Ge and their compounds, and 44 (54%) too low for metals' oxides. It orders only 24 of 35 clear pairs of films rightly, and wrongly makes nitride faster than silica in dilute HF, and Ge slower than Si in H₂O₂."], "members": [{"member": "Si(SiH₃)₂(OH)–SiH₃", "ωB97M-V": 67.9, "PBE0-D3(BJ)": 77.1, "LC-ωPBE-D3(BJ)": 92.9, "CCSD(T)": 74.4}, {"member": "Si(GeH₃)(SiH₃)(OH)–SiH₃", "ωB97M-V": 64.5, "PBE0-D3(BJ)": 73.5, "r²SCAN-D4": 69.3, "LC-ωPBE-D3(BJ)": 89.8, "ωB97M-V in C-PCM": 58.1}, {"member": "Si(GeH₃)₂(OH)–SiH₃", "ωB97M-V": 67.0, "PBE0-D3(BJ)": 76.7, "r²SCAN-D4": 71.8, "LC-ωPBE-D3(BJ)": 92.1, "ωB97M-V in C-PCM": 61.3}]}]}